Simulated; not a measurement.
{"material": "I4/mcm TlInSe₂(100) on R-3m SrUO₄(01-12)", "family": "junctions of semiconductors and insulators", "design": {"substrate": "SrUO4", "film": "TlInSe2", "fit": 1}, "method": "One abrupt interface between two stoichiometric slabs in vacuum, at 0 K, with the film strained to the substrate. Indices are on the axes of each space group's standard setting. Each crystal was relaxed beforehand in r²SCAN+rVV10 in VASP. The learned potential PET-MAD ranked its faces and endings, and with D3 chose the arrangement, and but for magnetic metals and some other magnets set the film's thinning and inner displacements and each slab's far face, which DFT holds as they are. r²SCAN+rVV10 in our DFT code (PAW, 480 eV, dipole correction) relaxed up to 6 Å on each side of the interface, and the same atoms of each slab alone, for up to three pairs of endings. The values are those of the pair with the highest work of separation less the cost of its two cuts, which is the potential's less what the bare slabs gain in DFT. Band edges are those of the unstrained bulk crystals in HSE06, plus any spin–orbit shift, lined up by the atoms' potentials in each slab's middle, and followed to the interface along any field there. The spin–orbit shifts of TlInSe₂ are HSE06's own, on that build. They're how far the whole zone's edges move, against the mean potential, when the coupling is turned on. The spin–orbit shifts of SrUO₄ are from r²SCAN in VASP.", "check_against_measurements": {"summary": "The valence offsets were compared with published measurements on 103 pairs, whatever face was measured, and the conduction offsets on 40, many of them derived from measured gaps. They were 0.91 and 0.93 eV off (root mean square). Half of the valence offsets were within 0.38 eV, but 19 missed by over 1 eV, and the worst by 3.9 eV. Sorted afterwards, those with a face that is said to be made neutral by a partly filled plane, or with a warning of a field, did no better than predicting no change, and those with a gap of over 6 eV were about 1.2 eV off. The work and the dipole are unchecked. About a fifth of the library was added after this comparison: most of its magnets, ordered alloys and semimetals, every crystal of over 24 atoms, and those with Pr, Nd or a noble gas.", "properties": {"valence offset": {"bar": "missed, with a mean error in a change of 0.92 eV, against a bar of 0.35 and 1.76 for predicting no change", "least_change_taken_as_resolved": "0.95 eV"}, "conduction offset": {"bar": "missed, with a mean error in a change of 0.70 eV, against a bar of 0.35 and 1.42 for predicting no change", "least_change_taken_as_resolved": "0.95 eV"}}}, "known_limit": "Our DFT code often warns that a k-mesh, which is shifted off Γ, lacks the crystal's symmetry. For 107 bulk crystals with that warning, the HSE06 gaps were within 0.1 eV of VASP's. Its effect on the slabs is untested.", "warnings": ["Nothing tests how far the two crystals would react in time, or whether this interface could be grown. Other faces, endings or oxygen contents can give very different values."], "caution": "Some of these results are doubtful; see the notes after them.", "substrate": {"formula": "SrUO4", "space_group": "R-3m", "lattice_lengths_A": [3.905, 3.905, 18.553], "face": "(01-12)", "cells_in_the_ending": 1, "outer_planes_before_relaxing": "O₂, SrU at 0.9 Å, O₂ at 1.7 Å", "on_the_relaxed_bare_face": "each element's outermost atom lies at a depth of 0.0 Å for O, 0.8 Å for Sr and 1.0 Å for U", "hse06_gap_eV": 3.35, "r2scan_rvv10_gap_without_spin_orbit_coupling_eV": 2.35, "spin_orbit_coupling_included": true, "bare_ionisation_energy_eV": 6.96, "bare_electron_affinity_eV": 3.61}, "film": {"formula": "TlInSe2", "space_group": "I4/mcm", "lattice_lengths_A": [8.07, 8.07, 6.866], "face": "(100)", "cells_in_the_ending": 1, "outer_planes_before_relaxing": "Se₂, Tl₂In₂ at 1.4 Å, Se₂ at 2.8 Å", "on_the_relaxed_bare_face": "each element's outermost atom lies at a depth of 0.0 Å for Se, 1.4 Å for In and 1.6 Å for Tl", "note": "The lattice lengths are the unstrained crystal's, and the bare levels the strained film's.", "hse06_gap_eV": 0.9, "r2scan_rvv10_gap_without_spin_orbit_coupling_eV": 0.93, "spin_orbit_coupling_included": true, "bare_ionisation_energy_eV": 5.73, "bare_electron_affinity_eV": 4.83}, "fit": "1 cell of TlInSe₂(100) on 2 of SrUO₄(01-12), with [001] along [01-1-1], in 51.4 Å² and 120 atoms; the film is strained by −3.2% and −4.1% in the plane and +3.5% along its normal", "values": {"valence_offset_eV": 2.07, "conduction_offset_eV": -0.39, "work_of_separation_J_per_m2": 0.4, "shortest_distance_across_A": 2.5, "interface_dipole_eV": 0.84, "alignment": "straddling (type I), with the lower conduction edge in TlInSe₂ and the higher valence edge in TlInSe₂"}, "standard_errors": {}, "definitions": {"valence_offset_eV": "The film's valence edge less the substrate's.", "conduction_offset_eV": "The film's conduction edge less the substrate's.", "work_of_separation_J_per_m2": "The energy to part the interface into two relaxed slabs, with the film still strained.", "shortest_distance_across_A": "The shortest distance between an atom of the substrate and one of the film.", "interface_dipole_eV": "How far joining raises the film's levels against the substrate's, from where a common vacuum level puts them."}, "search": ["the learned potential PET-MAD, with D3's dispersion, relaxed 32 placings, and has a work of separation of 0.46 J/m² for this one", "SrUO₄ ends, before relaxing and in one cell of its face, in O₂, SrU at 0.9 Å, O₂ at 1.7 Å", "TlInSe₂ ends, before relaxing and in one cell of its face, in Se₂, Tl₂In₂ at 1.4 Å, Se₂ at 2.8 Å"], "other_endings": [], "bonding": "shortest distance across 2.50 Å (Tl–O, the film's atom first); contacts within 1.17 times their covalent radii and 0.7 Å of both atoms' shortest: Se–Sr 1.9 per nm² at 3.12 Å, Se–U 1.9 per nm² at 3.20 Å", "structure": {"cell_A": [[0.0, 6.583, 0.0], [-7.809, 0.0, 0.0], [0.0, 0.0, 57.6]], "symbols": "O O Sr U O O O O Sr U O O O O Sr U O O O O Sr U O O O O Sr U O O O O Sr U O O O O Sr U O O O O Sr U O O O O Sr U O O O O Sr U O O O O Sr U O O O O Sr U O O Se Se Tl Tl In In Se Se Se Se Tl Tl In In Se Se Se Se Tl Tl In In Se Se Se Se Tl Tl In In Se Se Se Se Tl Tl In In Se Se Se Se Tl Tl In In Se Se", "substrate_atoms": 72, "positions_from_the_learned_potential_A": [[-1.6, 3.19, 6.96], [-0.0, 5.77, 7.14], [-1.89, 0.68, 7.81], [-3.91, 4.0, 7.95], [-3.76, 2.13, 8.6], [-2.04, 4.87, 8.79], [-0.07, 4.34, 10.24], [-1.95, 0.45, 10.36], [-3.92, 1.91, 11.09], [-1.99, 5.21, 11.1], [-2.0, 3.36, 11.78], [-3.9, 6.09, 11.99], [-1.95, 5.55, 13.38], [-0.0, 1.67, 13.6], [-1.95, 3.11, 14.27], [-3.9, 6.4, 14.27], [-3.9, 4.55, 14.95], [-1.95, 0.66, 15.16], [-3.9, 0.13, 16.56], [-1.95, 2.83, 16.77], [-3.9, 4.27, 17.45], [-1.95, 0.98, 17.45], [-1.95, 5.7, 18.13], [-3.9, 1.82, 18.34], [-1.94, 1.29, 19.78], [-0.05, 4.04, 19.92], [-1.94, 5.47, 20.69], [-3.94, 2.12, 20.61], [-3.9, 0.29, 21.32], [-1.94, 3.04, 21.54], [-3.98, 2.45, 22.83], [-1.8, 5.18, 23.29], [-3.91, 0.05, 23.9], [-2.06, 3.29, 23.78], [-2.01, 1.47, 24.42], [-3.81, 4.11, 24.69], [-5.51, 3.19, 6.96], [-3.91, 5.77, 7.14], [-5.79, 0.68, 7.81], [-0.01, 4.0, 7.95], [-7.67, 2.13, 8.6], [-5.94, 4.87, 8.79], [-3.98, 4.34, 10.24], [-5.86, 0.45, 10.36], [-0.02, 1.91, 11.09], [-5.89, 5.21, 11.1], [-5.9, 3.36, 11.78], [0.0, 6.09, 11.99], [-5.86, 5.55, 13.38], [-3.9, 1.67, 13.6], [-5.86, 3.11, 14.27], [0.0, 6.4, 14.27], [-7.81, 4.55, 14.95], [-5.86, 0.66, 15.16], [0.0, 0.13, 16.56], [-5.86, 2.83, 16.77], [0.0, 4.27, 17.45], [-5.86, 0.98, 17.45], [-5.86, 5.7, 18.13], [0.0, 1.82, 18.34], [-5.86, 1.26, 19.75], [-3.94, 3.98, 19.99], [-5.89, 5.46, 20.62], [-0.02, 2.2, 20.63], [-0.0, 0.42, 21.49], [-6.01, 2.99, 21.5], [-0.07, 2.77, 23.26], [-5.78, 5.27, 23.03], [-7.69, 0.15, 24.0], [-5.78, 3.44, 23.84], [-5.8, 1.66, 24.66], [-6.81, 4.5, 25.27], [-0.23, 0.05, 50.64], [-5.22, 3.34, 50.64], [-2.73, 5.0, 49.08], [-2.73, 1.7, 49.08], [-6.63, 4.99, 49.25], [-6.64, 1.69, 49.25], [-5.26, 0.05, 47.73], [-0.2, 3.34, 47.73], [-4.11, 3.33, 46.49], [-1.34, 0.06, 46.49], [-6.63, 1.7, 45.03], [-6.63, 4.99, 45.03], [-2.73, 1.7, 45.01], [-2.72, 4.98, 45.05], [-1.35, 3.35, 43.56], [-4.1, 0.03, 43.56], [-0.19, 0.03, 42.33], [-5.26, 3.36, 42.33], [-2.73, 4.99, 40.86], [-2.73, 1.7, 40.86], [-6.63, 4.99, 40.84], [-6.63, 1.69, 40.87], [-5.26, 0.06, 39.38], [-0.19, 3.32, 39.39], [-4.1, 3.33, 38.16], [-1.36, 0.06, 38.15], [-6.63, 1.7, 36.68], [-6.63, 4.99, 36.68], [-2.73, 1.7, 36.66], [-2.72, 4.98, 36.7], [-1.35, 3.35, 35.21], [-4.1, 0.03, 35.21], [-0.19, 0.03, 33.98], [-5.26, 3.36, 33.98], [-2.73, 4.99, 32.51], [-2.73, 1.7, 32.51], [-6.63, 4.99, 32.49], [-6.63, 1.69, 32.53], [-5.25, 0.06, 31.06], [-0.2, 3.33, 31.06], [-4.13, 3.36, 29.86], [-1.32, 0.02, 29.83], [-6.61, 1.59, 28.59], [-6.61, 4.81, 27.67], [-2.74, 1.7, 28.44], [-2.74, 4.98, 28.37], [-1.38, 3.31, 26.95], [-4.13, 0.08, 27.03]], "relaxed_positions_A": [[-1.6, 3.19, 6.96], [-0.0, 5.77, 7.14], [-1.89, 0.68, 7.81], [-3.91, 4.0, 7.95], [-3.76, 2.13, 8.6], [-2.04, 4.87, 8.79], [-0.07, 4.34, 10.24], [-1.95, 0.45, 10.36], [-3.92, 1.91, 11.09], [-1.99, 5.21, 11.1], [-2.0, 3.36, 11.78], [-3.9, 6.09, 11.99], [-1.95, 5.55, 13.38], [0.0, 1.67, 13.6], [-1.95, 3.11, 14.27], [-3.9, 6.4, 14.27], [-3.9, 4.55, 14.95], [-1.95, 0.66, 15.16], [-3.9, 0.13, 16.56], [-1.95, 2.83, 16.77], [-3.9, 4.27, 17.45], [-1.95, 0.98, 17.45], [-1.95, 5.7, 18.13], [-3.9, 1.82, 18.34], [-1.94, 1.29, 19.75], [-0.02, 4.01, 19.93], [-1.94, 5.46, 20.68], [-3.92, 2.13, 20.61], [-3.89, 0.29, 21.3], [-1.95, 3.02, 21.51], [-3.93, 2.43, 22.84], [-1.81, 5.16, 23.26], [-3.9, 0.02, 23.9], [-2.06, 3.26, 23.76], [-1.98, 1.45, 24.4], [-3.82, 4.09, 24.66], [-5.51, 3.19, 6.96], [-3.91, 5.77, 7.14], [-5.79, 0.68, 7.81], [-0.01, 4.0, 7.95], [-7.67, 2.13, 8.6], [-5.94, 4.87, 8.79], [-3.98, 4.34, 10.24], [-5.86, 0.45, 10.36], [-0.02, 1.91, 11.09], [-5.89, 5.21, 11.1], [-5.9, 3.36, 11.78], [0.0, 6.09, 11.99], [-5.86, 5.55, 13.38], [-3.9, 1.67, 13.6], [-5.86, 3.11, 14.27], [0.0, 6.4, 14.27], [-7.81, 4.55, 14.95], [-5.86, 0.66, 15.16], [0.0, 0.13, 16.56], [-5.86, 2.83, 16.77], [0.0, 4.27, 17.45], [-5.86, 0.98, 17.45], [-5.86, 5.7, 18.13], [0.0, 1.82, 18.34], [-5.87, 1.27, 19.73], [-3.91, 3.99, 19.96], [-5.87, 5.46, 20.62], [-0.0, 2.18, 20.64], [0.0, 0.39, 21.44], [-5.92, 2.99, 21.48], [-0.04, 2.7, 23.1], [-5.78, 5.25, 23.02], [-7.68, 0.1, 23.98], [-5.79, 3.41, 23.81], [-5.82, 1.64, 24.63], [-6.91, 4.42, 25.18], [-0.24, 0.01, 50.61], [-5.23, 3.31, 50.61], [-2.73, 4.96, 49.05], [-2.74, 1.67, 49.05], [-6.64, 4.95, 49.22], [-6.64, 1.66, 49.22], [-5.26, 0.02, 47.7], [-0.2, 3.31, 47.71], [-4.11, 3.3, 46.46], [-1.35, 0.03, 46.46], [-6.64, 1.67, 45.01], [-6.63, 4.96, 45.0], [-2.73, 1.66, 44.99], [-2.73, 4.95, 45.02], [-1.36, 3.32, 43.53], [-4.1, 0.0, 43.53], [-0.19, 0.0, 42.3], [-5.26, 3.32, 42.3], [-2.73, 4.96, 40.83], [-2.73, 1.67, 40.83], [-6.63, 4.95, 40.81], [-6.63, 1.66, 40.85], [-5.26, 0.03, 39.35], [-0.19, 3.29, 39.36], [-4.1, 3.29, 38.13], [-1.36, 0.03, 38.13], [-6.64, 1.67, 36.66], [-6.63, 4.96, 36.66], [-2.73, 1.66, 36.64], [-2.73, 4.95, 36.67], [-1.36, 3.32, 35.18], [-4.1, 0.0, 35.18], [-0.19, 0.0, 33.95], [-5.26, 3.32, 33.95], [-2.73, 4.96, 32.48], [-2.73, 1.67, 32.48], [-6.63, 4.95, 32.46], [-6.63, 1.66, 32.5], [-5.25, 0.03, 31.01], [-0.2, 3.29, 31.01], [-4.17, 3.31, 29.84], [-1.3, -0.05, 29.78], [-6.61, 1.53, 28.57], [-6.65, 4.71, 27.65], [-2.75, 1.65, 28.44], [-2.78, 4.92, 28.35], [-1.44, 3.26, 26.9], [-4.16, 0.03, 27.01]], "largest_force_eV_per_A": 0.052}, "notes_on_the_results": {"warnings": ["The comparison with measurements had no search of the whole zone, and took every spin–orbit shift from r²SCAN, so it doesn't test how the edges of TlInSe₂ are found here."]}, "run_times": ["structure search with the learned potential PET-MAD and D3 (120 atoms): 212 s on 16 vCPUs (Intel Xeon).", "r²SCAN+rVV10 potentials and edges of a bulk crystal in our DFT code (6 atoms): 7 s on 16 vCPUs (Intel Xeon).", "HSE06 band edges of a bulk crystal in our DFT code (6 atoms): 26 s on 16 vCPUs (AMD EPYC).", "r²SCAN+rVV10 potentials and edges of a bulk crystal in our DFT code (8 atoms): 6 s on 16 vCPUs (AMD EPYC).", "HSE06 band edges of a bulk crystal in our DFT code (8 atoms): 34 s on 16 vCPUs (Intel Xeon).", "r²SCAN+rVV10 relaxation of a slab in our DFT code, 2 runs (72 to 120 atoms): 1,052 to 3,749 s each on 16 vCPUs (Intel Xeon).", "r²SCAN+rVV10 single point of a slab in our DFT code, 2 runs (72 to 120 atoms): 320 to 2,214 s each on 16 vCPUs (Intel Xeon).", "r²SCAN+rVV10 relaxation of a slab in our DFT code (48 atoms): 94 s on 16 vCPUs (Intel Xeon).", "r²SCAN+rVV10 single point of a slab in our DFT code (48 atoms): 189 s on 16 vCPUs (Intel Xeon).", "HSE06 band edges of SrUO₄, at listed points and over the zone, in our DFT code (6 atoms): 16 s on 16 vCPUs (AMD EPYC).", "HSE06 band edges of TlInSe₂, at listed points and over the zone, in our DFT code (8 atoms): 14 s on 16 vCPUs (AMD EPYC).", "HSE06 band edges of TlInSe₂ over the zone, without and with spin–orbit coupling, each started from r²SCAN, in our DFT code (8 atoms): 82 s on 16 vCPUs (Intel Xeon)."]}